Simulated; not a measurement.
{"formula": "SbBO3", "space_group": "P2_1/c", "property": "effective masses", "method": {"name": "r²SCAN+rVV10 without spin–orbit coupling or phonons, as the bare bands' conductivity masses, averaged over each edge's carriers at 300 K", "program": "The DFT code and BoltzTraP2 26.3.1", "known_error": "In our tests against HSE06 with spin–orbit coupling, r²SCAN's mean masses were 8% off for the electrons of 12 semiconductors and 13% off for the holes of nine, which were mostly too light."}, "notes": ["A carrier's mass is the harmonic mean over directions.", "The distance to the next band is the least at one k-point, among the states within 0.1 eV of the edge.", "Spin–orbit coupling on its heavy atoms can change the masses markedly.", "Coordinates of k are in the reciprocal axes of the conventional cell.", "The remaining notes are on the crystal's structure and ground state.", "The gap in r²SCAN+rVV10 is typically 20 to 30% too narrow, by our tests."], "caution": "The crystal's structure or ground state is in some doubt; see the notes after the results.", "structure": {"cell": {"a": 6.509, "b": 4.956, "c": 8.445, "beta": 107}, "sites": [["Sb", "4e", 0.2417, 0.2051, 0.1184], ["B", "4e", 0.2851, 0.7402, 0.3733], ["O", "4e", 0.1686, 0.6219, 0.4674], ["O", "4e", 0.2256, 0.5028, 0.8173], ["O", "4e", 0.4466, 0.6004, 0.3364]], "relaxed_in": "r²SCAN+rVV10", "starting_structure": "a guess, made by putting other elements into another crystal's structure, and relaxing or resizing it with learned potentials"}, "values": {"electron_mass_mₑ": 0.98, "electron_masses_by_direction_mₑ": {"along b": 0.79, "at 22° from [101]": 0.89, "at 7° from [10−1]": 1.5}, "electron_density_of_states_mass_mₑ": 1.0, "effective_density_of_conduction_states_at_300_K_per_cm3": 2.5e+19, "conduction_bottom_at": "zone-boundary point k = (0.5, 0, 0)", "distance_to_the_next_conduction_band_eV": 1.04, "hole_mass_mₑ": 1.8, "hole_masses_by_direction_mₑ": {"at 13° from the normal to the bc plane": 0.95, "at 13° from c": 2.5, "along b": 4.1}, "hole_density_of_states_mass_mₑ": 1.9, "effective_density_of_valence_states_at_300_K_per_cm3": 6.7e+19, "valence_top_at": "zone-boundary point k = (0.5, 0, 0)", "distance_to_the_next_valence_band_eV": 0.49}, "ground_state": {"method": "r²SCAN+rVV10", "program": "dft", "energy_above_hull_meV_per_atom": 34, "magnetic_order": "none"}, "notes_on_the_results": {"notes": ["The remaining notes are on the crystal's structure and ground state.", "Learned potentials relaxed some other structures of this formula and put them higher, and DFT didn't calculate them, so one may still be lower."]}, "run_times": {"this_property": ["r²SCAN+rVV10 single point with band energies, 5 runs (20 atoms, 36 k-points): from 9 s (bands at 64 k-points) to 16 s (bands at 320 k-points) on 16 vCPUs (AMD EPYC), summing to 68 s.", "BoltzTraP2, band interpolation and Boltzmann transport (20 atoms, 3 bands, 563 irreducible k-points): 5 s on 4 vCPUs (Intel Xeon).", "Together these used 18 vCPU-minutes."]}}